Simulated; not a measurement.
{"material": "Cmcm ScSi(111) on P6₃mc CdSe(11-20)", "family": "metals on semiconductors and insulators", "design": {"substrate": "CdSe", "film": "ScSi", "fit": 1}, "method": "One abrupt interface between two stoichiometric slabs in vacuum, at 0 K, with the film strained to the substrate. Indices are on the axes of each space group's standard setting. Each crystal was relaxed beforehand in r²SCAN+rVV10 in VASP. The learned potential PET-MAD ranked its faces and endings, and with D3 chose the arrangement, and but for magnetic metals and some other magnets set the film's thinning and inner displacements and each slab's far face, which DFT holds as they are. r²SCAN+rVV10 in our DFT code (PAW, 480 eV, dipole correction) relaxed up to 6 Å on each side of the interface, and the same atoms of each slab alone, for up to three pairs of endings. The values are those of the pair with the highest work of separation less the cost of its two cuts, which is the potential's less what the bare slabs gain in DFT. Band edges are those of the unstrained bulk crystals in HSE06, plus any spin–orbit shift from r²SCAN in VASP, lined up by the atoms' potentials in each slab's middle, and followed to the interface along any field there.", "check_against_measurements": {"summary": "The barriers were compared with published measurements on 249 pairs, whatever face was measured and with a pair's two barriers related by its measured gap, and were 0.45 eV off for electrons and 0.53 for holes (root mean square), with the largest misses on wide gaps. Their differences between two substrates under one metal beat predicting none, though for electrons only narrowly without the gaps of over 5 eV, but those between two metals on one substrate didn't: they were 0.44 eV off against 0.38, though 70% of those measured at 0.2 eV or more had the right sign. The works were compared with those of 62 pairs, mostly from liquid drops on ceramics or glass and then raised by 28% (the median by which the solid metals' calculated surface energies exceed their liquids' measured surface tensions), and were 0.76 J/m² too high on average, most of all on nitrides, SiC and diamond, and their differences were worse than predicting none (1.04 against 0.54 J/m²). The dipole is unchecked. Where two metals' barriers were calculated to differ by 0.65 eV or more, the measured difference was typically a third of that, so a ranking of metals is the calculation's, and may not hold in real contacts. The 25 electron barriers that were calculated at 0.6 eV or less, with 1.5 eV or more for holes, were 0.5 eV too low on average. About a fifth of the library was added after this comparison: most of its magnets, ordered alloys and semimetals, every crystal of over 24 atoms, and those with Pr, Nd or a noble gas. Eleven electron barriers with those metals, seven of them Cr's, were then 0.77 eV off, or 0.43 without Cr on BN, which was 2.2 eV too low. Three more were stopped unfinished.", "properties": {"electron barrier": {"bar": "missed, with an error in a change of substrate of 0.63 eV, against a bar of 0.40 and 1.31 for predicting no change", "least_change_taken_as_resolved": "0.65 eV"}, "hole barrier": {"bar": "missed, with an error in a change of substrate of 0.80 eV, against a bar of 0.40 and 1.71 for predicting no change", "least_change_taken_as_resolved": "0.8 eV"}}, "failed": {"a barrier's change between two metals on one substrate": "an error of 0.44 eV, against a bar of 0.40 and 0.38 for predicting no change", "work of separation": "an error in a change of 1.04 J/m², against a bar of 0.45 and 0.54 for predicting no change"}}, "known_limit": "Against measurements of liquid metals on crystals with a gap, this method's works of separation did worse than predicting no change. They are those of ideal, clean faces, and can be many times the measured ones, above all on diamond, SiC and nitrides.", "warnings": ["Nothing tests whether the two crystals would react, or whether this interface could be grown. Other faces, endings or oxygen contents can give very different values."], "caution": "Some of these results are doubtful; see the notes after them.", "substrate": {"formula": "CdSe", "space_group": "P6_3mc", "lattice_lengths_A": [4.328, 4.328, 7.049], "face": "(11-20)", "cells_in_the_ending": 1, "outer_planes_before_relaxing": "Cd₂Se₂, Cd₂Se₂ at 2.2 Å", "hse06_gap_eV": 1.46, "r2scan_rvv10_gap_without_spin_orbit_coupling_eV": 1.08, "spin_orbit_coupling_included": true, "bare_ionisation_energy_eV": 6.15, "bare_electron_affinity_eV": 4.69}, "film": {"formula": "ScSi", "space_group": "Cmcm", "lattice_lengths_A": [3.986, 9.885, 3.663], "face": "(111)", "cells_in_the_ending": 1, "outer_planes_before_relaxing": "ScSi, ScSi at 0.8 Å, ScSi at 2.7 Å", "note": "The lattice lengths are the unstrained crystal's, and the bare levels the strained film's.", "bare_work_function_eV": 4.13}, "fit": "6 cells of ScSi(111) on 3 of CdSe(11-20), with [1-10] along [1-101], in 158.5 Å² and 252 atoms; the film is strained by −1.2% and −3.5% in the plane and +0.8% along its normal", "values": {"electron_barrier_eV": -0.11, "hole_barrier_eV": 1.56, "work_of_separation_J_per_m2": 0.93, "shortest_distance_across_A": 2.58, "interface_dipole_eV": -0.46}, "standard_errors": {"electron_barrier_eV": 0.2, "hole_barrier_eV": 0.2, "interface_dipole_eV": 0.2}, "definitions": {"electron_barrier_eV": "The substrate's conduction edge less the Fermi level.", "hole_barrier_eV": "The Fermi level less the substrate's valence edge.", "work_of_separation_J_per_m2": "The energy to part the interface into two relaxed slabs, with the film still strained.", "shortest_distance_across_A": "The shortest distance between an atom of the substrate and one of the film.", "interface_dipole_eV": "How far joining raises the film's levels against the substrate's, from where a common vacuum level puts them.", "standard_errors": "Rough allowances for tied endings, a field in a slab, charge in r²SCAN's bands or a semimetal's gap on the k-mesh. They aren't statistical, and leave out the method's own error."}, "search": ["the learned potential PET-MAD, with D3's dispersion, relaxed 32 placings, and has a work of separation of 1.05 J/m² for this one", "CdSe ends, before relaxing and in one cell of its face, in Cd₂Se₂, Cd₂Se₂ at 2.2 Å", "ScSi ends, before relaxing and in one cell of its face, in ScSi, ScSi at 0.8 Å, ScSi at 2.7 Å"], "other_endings": [], "bonding": "shortest distance across 2.58 Å (Si–Cd, the film's atom first); contacts within 1.17 times their covalent radii and 0.7 Å of both atoms' shortest: Si–Cd 3.8 per nm² at 2.58–2.73 Å, Sc–Se 5.0 per nm² at 2.63–3.36 Å, Sc–Cd 1.9 per nm² at 3.15–3.31 Å", "structure": {"cell_A": [[7.049, 7.497, 0.0], [-14.097, 7.497, 0.0], [0.0, 0.0, 50.4]], "symbols": "Cd Cd Se Se Cd Cd Se Se Cd Cd Se Se Cd Cd Se Se Cd Cd Se Se Cd Cd Se Se Cd Cd Se Se Cd Cd Se Se Cd Cd Se Se Cd Cd Se Se Cd Cd Se Se Cd Cd Se Se Cd Cd Se Se Cd Cd Se Se Cd Cd Se Se Cd Cd Se Se Cd Cd Se Se Cd Cd Se Se Cd Cd Se Se Cd Cd Se Se Cd Cd Se Se Cd Cd Se Se Cd Cd Se Se Cd Cd Se Se Cd Cd Se Se Cd Cd Se Se Cd Cd Se Se Cd Cd Se Se Cd Cd Se Se Cd Cd Se Se Cd Cd Se Se Cd Cd Se Se Cd Cd Se Se Si Sc Sc Si Si Sc Sc Si Si Sc Sc Si Si Sc Sc Si Si Sc Sc Si Si Sc Sc Si Si Sc Sc Si Si Sc Sc Si Si Sc Sc Si Si Sc Sc Si Si Sc Sc Si Si Sc Sc Si Si Sc Sc Si Si Sc Sc Si Si Sc Sc Si Si Sc Sc Si Si Sc Sc Si Si Sc Sc Si Si Sc Sc Si Si Sc Sc Si Si Sc Sc Si Si Sc Sc Si Si Sc Sc Si Si Sc Sc Si Si Sc Sc Si Si Sc Sc Si Si Sc Sc Si Si Sc Sc Si Si Sc Sc Si Si Sc Sc Si", "substrate_atoms": 132, "positions_from_the_learned_potential_A": [[-7.43, 4.56, 8.17], [-3.91, 10.42, 8.17], [-2.79, 12.63, 7.48], [-6.31, 9.86, 7.48], [-0.02, 8.74, 9.72], [-10.6, 6.25, 9.72], [-2.7, 8.77, 9.81], [-6.23, 13.71, 9.81], [-7.08, 4.98, 11.99], [-3.56, 10.01, 11.99], [-2.69, 12.51, 11.93], [-6.21, 9.98, 11.93], [-0.0, 8.75, 14.11], [-10.57, 6.25, 14.11], [-2.65, 8.75, 14.11], [-6.18, 13.74, 14.11], [-7.05, 5.0, 16.28], [-3.53, 10.0, 16.28], [-2.65, 12.5, 16.28], [-6.18, 10.0, 16.28], [-0.0, 8.75, 18.44], [-10.57, 6.25, 18.44], [-2.65, 8.75, 18.44], [-6.18, 13.74, 18.44], [-7.05, 5.0, 20.61], [-3.53, 10.0, 20.61], [-2.65, 12.5, 20.61], [-6.18, 10.0, 20.61], [-0.0, 8.75, 22.77], [-10.57, 6.25, 22.77], [-2.65, 8.75, 22.77], [-6.18, 13.74, 22.77], [-7.11, 5.04, 24.9], [-3.57, 10.05, 24.86], [-2.7, 12.54, 24.99], [-6.21, 9.99, 24.96], [0.18, 8.76, 27.01], [-10.65, 6.2, 27.18], [-2.48, 8.88, 26.98], [-6.26, 13.73, 27.23], [-6.69, 4.83, 29.1], [-3.1, 10.14, 29.13], [-9.38, 5.27, 29.37], [-5.84, 10.03, 29.08], [-7.43, 12.06, 8.17], [-10.96, 10.42, 8.17], [4.26, 5.13, 7.48], [0.74, 2.36, 7.48], [-7.07, 8.74, 9.72], [3.5, 6.25, 9.72], [-9.75, 8.77, 9.81], [0.82, 6.22, 9.81], [-7.08, 12.48, 11.99], [-10.6, 10.01, 11.99], [4.36, 5.01, 11.93], [0.84, 2.48, 11.93], [-7.05, 8.75, 14.11], [3.52, 6.25, 14.11], [-9.7, 8.75, 14.11], [0.87, 6.25, 14.11], [-7.05, 12.5, 16.28], [-10.57, 10.0, 16.28], [4.39, 5.0, 16.28], [0.87, 2.5, 16.28], [-7.05, 8.75, 18.44], [3.52, 6.25, 18.44], [-9.7, 8.75, 18.44], [0.87, 6.25, 18.44], [-7.05, 12.5, 20.61], [-10.57, 10.0, 20.61], [4.39, 5.0, 20.61], [0.87, 2.5, 20.61], [-7.05, 8.75, 22.77], [3.52, 6.25, 22.77], [-9.7, 8.75, 22.77], [0.87, 6.25, 22.77], [-7.02, 12.52, 24.95], [-10.55, 9.98, 24.94], [4.42, 4.98, 24.92], [0.89, 2.45, 24.93], [-7.07, 8.71, 27.11], [3.39, 6.14, 27.03], [-9.72, 8.69, 27.14], [0.77, 6.23, 26.96], [-7.27, 12.35, 29.22], [-10.94, 9.6, 29.27], [4.12, 4.71, 29.12], [0.59, 2.77, 28.97], [-0.38, 4.56, 8.17], [-3.91, 2.93, 8.17], [-2.79, 5.13, 7.48], [0.74, 9.86, 7.48], [-0.02, 1.24, 9.72], [-3.55, 6.25, 9.72], [4.35, 8.77, 9.81], [-6.23, 6.22, 9.81], [-0.03, 4.98, 11.99], [-3.56, 2.51, 11.99], [-2.69, 5.01, 11.93], [0.84, 9.98, 11.93], [-0.0, 1.25, 14.11], [-3.53, 6.25, 14.11], [4.39, 8.75, 14.11], [-6.18, 6.25, 14.11], [-0.0, 5.0, 16.28], [-3.53, 2.5, 16.28], [-2.65, 5.0, 16.28], [0.87, 10.0, 16.28], [-0.0, 1.25, 18.44], [-3.53, 6.25, 18.44], [4.39, 8.75, 18.44], [-6.18, 6.25, 18.44], [-0.0, 5.0, 20.61], [-3.53, 2.5, 20.61], [-2.65, 5.0, 20.61], [0.87, 10.0, 20.61], [-0.0, 1.25, 22.77], [-3.53, 6.25, 22.77], [4.39, 8.75, 22.77], [-6.18, 6.25, 22.77], [-0.06, 4.9, 24.82], [-3.53, 2.53, 24.88], [-2.68, 5.02, 24.96], [0.89, 10.08, 24.88], [-0.16, 1.19, 26.98], [-3.44, 6.43, 27.07], [4.26, 8.67, 27.07], [-6.09, 6.26, 27.02], [0.09, 5.42, 29.32], [-3.33, 2.49, 29.23], [-2.72, 5.23, 29.31], [0.9, 9.67, 29.39], [-4.9, 5.14, 42.92], [-7.57, 5.9, 42.62], [-7.35, 9.12, 42.04], [-5.28, 7.31, 42.02], [-6.84, 6.89, 40.21], [-4.76, 5.14, 40.08], [-4.49, 8.32, 39.47], [-7.09, 9.08, 39.31], [-4.0, 6.11, 37.62], [-6.59, 6.86, 37.47], [-6.35, 10.06, 36.86], [-4.24, 8.31, 36.72], [-5.84, 7.85, 35.01], [-3.74, 6.12, 34.86], [-6.99, 5.55, 34.3], [-6.1, 10.03, 34.1], [-2.94, 7.14, 32.37], [-5.56, 7.87, 32.27], [-8.95, 7.2, 31.49], [-6.73, 5.61, 31.59], [-9.6, 7.64, 42.92], [-12.27, 8.4, 42.62], [2.05, 4.13, 42.04], [-9.98, 9.8, 42.02], [-11.54, 9.39, 40.21], [-9.46, 7.64, 40.08], [-9.19, 10.82, 39.47], [2.3, 4.09, 39.31], [-8.7, 8.61, 37.62], [-11.29, 9.36, 37.47], [3.05, 5.06, 36.86], [-8.94, 10.81, 36.72], [-10.56, 10.34, 35.03], [-8.46, 8.6, 34.87], [-11.71, 8.04, 34.26], [3.28, 5.03, 34.11], [-7.71, 9.55, 32.35], [-10.3, 10.28, 32.33], [0.47, 2.24, 31.53], [-11.57, 8.01, 31.45], [-0.2, 2.64, 42.92], [-2.87, 3.41, 42.62], [-2.65, 6.63, 42.04], [-0.58, 4.81, 42.02], [-2.14, 4.39, 40.21], [-0.06, 2.64, 40.08], [0.21, 5.82, 39.47], [-2.39, 6.59, 39.31], [0.7, 3.61, 37.62], [-1.89, 4.36, 37.47], [-1.65, 7.56, 36.86], [0.46, 5.82, 36.72], [-1.14, 5.35, 35.0], [0.93, 3.58, 34.87], [-2.32, 3.03, 34.26], [-1.38, 7.55, 34.11], [1.7, 4.56, 32.38], [-0.95, 5.3, 32.27], [-4.16, 4.8, 31.59], [-2.19, 2.91, 31.54], [-1.37, 8.89, 42.92], [-4.04, 9.65, 42.62], [-3.82, 12.87, 42.04], [-1.75, 11.05, 42.02], [-3.31, 10.64, 40.21], [-1.24, 8.89, 40.08], [-8.01, 4.57, 39.47], [-3.57, 12.83, 39.31], [-0.48, 9.86, 37.62], [-3.07, 10.61, 37.47], [-9.87, 6.31, 36.86], [-7.76, 4.57, 36.72], [-2.31, 11.61, 34.98], [-0.22, 9.86, 34.87], [-3.47, 9.3, 34.29], [-9.61, 6.3, 34.07], [0.55, 10.91, 32.43], [-2.07, 11.63, 32.15], [-5.42, 10.97, 31.55], [-3.25, 9.3, 31.59], [-6.07, 11.39, 42.92], [-8.74, 12.15, 42.62], [5.58, 7.88, 42.04], [-6.45, 13.55, 42.02], [-8.01, 13.14, 40.21], [-5.94, 11.38, 40.08], [-12.71, 7.07, 39.47], [5.83, 7.83, 39.31], [-5.18, 12.36, 37.62], [-7.77, 13.11, 37.47], [-0.47, 1.31, 36.86], [-12.46, 7.06, 36.72], [-7.02, 14.1, 35.03], [-4.93, 12.35, 34.87], [-8.18, 11.78, 34.34], [-0.25, 1.27, 34.09], [-4.18, 13.34, 32.36], [-6.76, 14.05, 32.31], [3.98, 5.93, 31.51], [-8.0, 11.79, 31.71], [3.33, 6.39, 42.92], [0.66, 7.15, 42.62], [0.88, 10.37, 42.04], [2.94, 8.56, 42.02], [1.39, 8.14, 40.21], [3.46, 6.39, 40.08], [-3.31, 2.07, 39.47], [1.13, 10.33, 39.31], [4.22, 7.36, 37.62], [1.63, 8.11, 37.47], [-5.17, 3.81, 36.86], [-3.06, 2.07, 36.72], [2.38, 9.09, 34.98], [4.45, 7.33, 34.87], [1.21, 6.78, 34.23], [-4.9, 3.8, 34.14], [5.22, 8.26, 32.35], [2.57, 9.05, 32.19], [-0.62, 8.57, 31.57], [1.33, 6.66, 31.37]], "relaxed_positions_A": [[-7.43, 4.56, 8.17], [-3.91, 10.42, 8.17], [-2.79, 12.63, 7.48], [-6.31, 9.86, 7.48], [-0.02, 8.74, 9.72], [-10.6, 6.25, 9.72], [-2.7, 8.77, 9.81], [-6.23, 13.71, 9.81], [-7.08, 4.98, 11.99], [-3.56, 10.01, 11.99], [-2.69, 12.51, 11.93], [-6.21, 9.98, 11.93], [-0.0, 8.75, 14.11], [-10.57, 6.25, 14.11], [-2.65, 8.75, 14.11], [-6.18, 13.74, 14.11], [-7.05, 5.0, 16.28], [-3.53, 10.0, 16.28], [-2.65, 12.5, 16.28], [-6.18, 10.0, 16.28], [-0.0, 8.75, 18.44], [-10.57, 6.25, 18.44], [-2.65, 8.75, 18.44], [-6.18, 13.74, 18.44], [-7.05, 5.0, 20.61], [-3.53, 10.0, 20.61], [-2.65, 12.5, 20.61], [-6.18, 10.0, 20.61], [-0.0, 8.75, 22.77], [-10.57, 6.25, 22.77], [-2.65, 8.75, 22.77], [-6.18, 13.74, 22.77], [-7.11, 5.04, 24.92], [-3.58, 10.05, 24.87], [-2.71, 12.53, 24.98], [-6.22, 9.99, 24.94], [0.17, 8.78, 26.99], [-10.66, 6.18, 27.19], [-2.49, 8.87, 26.96], [-6.26, 13.72, 27.23], [-6.77, 4.8, 29.12], [-3.16, 10.09, 29.13], [-9.45, 5.23, 29.37], [-5.88, 10.02, 29.07], [-7.43, 12.06, 8.17], [-10.96, 10.42, 8.17], [4.26, 5.13, 7.48], [0.74, 2.36, 7.48], [-7.07, 8.74, 9.72], [3.5, 6.25, 9.72], [-9.75, 8.77, 9.81], [0.82, 6.22, 9.81], [-7.08, 12.48, 11.99], [-10.6, 10.01, 11.99], [4.36, 5.01, 11.93], [0.84, 2.48, 11.93], [-7.05, 8.75, 14.11], [3.52, 6.25, 14.11], [-9.7, 8.75, 14.11], [0.87, 6.25, 14.11], [-7.05, 12.5, 16.28], [-10.57, 10.0, 16.28], [4.39, 5.0, 16.28], [0.87, 2.5, 16.28], [-7.05, 8.75, 18.44], [3.52, 6.25, 18.44], [-9.7, 8.75, 18.44], [0.87, 6.25, 18.44], [-7.05, 12.5, 20.61], [-10.57, 10.0, 20.61], [4.39, 5.0, 20.61], [0.87, 2.5, 20.61], [-7.05, 8.75, 22.77], [3.52, 6.25, 22.77], [-9.7, 8.75, 22.77], [0.87, 6.25, 22.77], [-7.03, 12.52, 24.97], [-10.56, 9.98, 24.95], [4.41, 4.98, 24.9], [0.88, 2.44, 24.93], [-7.07, 8.71, 27.11], [3.38, 6.15, 27.04], [-9.72, 8.67, 27.1], [0.77, 6.26, 26.93], [-7.29, 12.31, 29.22], [-10.85, 9.53, 29.32], [4.12, 4.7, 29.09], [0.68, 2.79, 28.97], [-0.38, 4.56, 8.17], [-3.91, 2.93, 8.17], [-2.79, 5.13, 7.48], [0.74, 9.86, 7.48], [-0.02, 1.24, 9.72], [-3.55, 6.25, 9.72], [4.35, 8.77, 9.81], [-6.23, 6.22, 9.81], [-0.03, 4.98, 11.99], [-3.56, 2.51, 11.99], [-2.69, 5.01, 11.93], [0.84, 9.98, 11.93], [-0.0, 1.25, 14.11], [-3.53, 6.25, 14.11], [4.39, 8.75, 14.11], [-6.18, 6.25, 14.11], [-0.0, 5.0, 16.28], [-3.53, 2.5, 16.28], [-2.65, 5.0, 16.28], [0.87, 10.0, 16.28], [-0.0, 1.25, 18.44], [-3.53, 6.25, 18.44], [4.39, 8.75, 18.44], [-6.18, 6.25, 18.44], [-0.0, 5.0, 20.61], [-3.53, 2.5, 20.61], [-2.65, 5.0, 20.61], [0.87, 10.0, 20.61], [-0.0, 1.25, 22.77], [-3.53, 6.25, 22.77], [4.39, 8.75, 22.77], [-6.18, 6.25, 22.77], [-0.05, 4.89, 24.84], [-3.52, 2.53, 24.91], [-2.67, 5.02, 24.95], [0.9, 10.09, 24.85], [-0.13, 1.21, 27.04], [-3.45, 6.42, 27.08], [4.28, 8.67, 27.08], [-6.1, 6.24, 27.04], [0.11, 5.42, 29.32], [-3.36, 2.52, 29.23], [-2.7, 5.24, 29.31], [0.89, 9.67, 29.38], [-4.87, 5.15, 42.97], [-7.54, 5.91, 42.66], [-7.32, 9.13, 42.08], [-5.25, 7.31, 42.06], [-6.81, 6.89, 40.25], [-4.73, 5.14, 40.13], [-4.46, 8.33, 39.52], [-7.06, 9.09, 39.35], [-3.97, 6.11, 37.66], [-6.56, 6.87, 37.52], [-6.32, 10.06, 36.91], [-4.21, 8.32, 36.76], [-5.82, 7.87, 35.04], [-3.72, 6.14, 34.89], [-6.98, 5.56, 34.31], [-6.08, 10.05, 34.13], [-2.92, 7.13, 32.37], [-5.55, 7.89, 32.31], [-8.94, 7.21, 31.52], [-6.72, 5.62, 31.59], [-9.57, 7.65, 42.97], [-12.24, 8.41, 42.66], [2.08, 4.13, 42.08], [-9.95, 9.81, 42.06], [-11.51, 9.39, 40.25], [-9.43, 7.64, 40.13], [-9.16, 10.83, 39.52], [2.33, 4.09, 39.35], [-8.67, 8.61, 37.66], [-11.26, 9.37, 37.52], [3.08, 5.07, 36.91], [-8.91, 10.82, 36.76], [-10.55, 10.34, 35.05], [-8.44, 8.63, 34.87], [-11.7, 8.04, 34.27], [3.3, 5.05, 34.13], [-7.7, 9.55, 32.33], [-10.29, 10.29, 32.36], [0.45, 2.24, 31.53], [-11.6, 8.0, 31.46], [-0.17, 2.65, 42.97], [-2.84, 3.41, 42.66], [-2.62, 6.63, 42.08], [-0.55, 4.81, 42.06], [-2.11, 4.39, 40.25], [-0.03, 2.64, 40.13], [0.24, 5.83, 39.52], [-2.36, 6.59, 39.35], [0.73, 3.61, 37.66], [-1.86, 4.37, 37.52], [-1.62, 7.56, 36.91], [0.49, 5.82, 36.76], [-1.13, 5.35, 35.03], [0.94, 3.61, 34.88], [-2.31, 3.02, 34.28], [-1.35, 7.57, 34.14], [1.71, 4.56, 32.38], [-0.94, 5.3, 32.29], [-4.15, 4.81, 31.61], [-2.19, 2.9, 31.53], [-1.34, 8.9, 42.97], [-4.01, 9.66, 42.66], [-3.79, 12.88, 42.08], [-1.72, 11.06, 42.06], [-3.28, 10.64, 40.25], [-1.21, 8.89, 40.13], [-7.98, 4.58, 39.52], [-3.54, 12.84, 39.35], [-0.45, 9.86, 37.66], [-3.04, 10.62, 37.52], [-9.84, 6.31, 36.91], [-7.73, 4.57, 36.76], [-2.29, 11.63, 35.01], [-0.2, 9.88, 34.9], [-3.45, 9.32, 34.3], [-9.59, 6.32, 34.09], [0.58, 10.92, 32.45], [-2.06, 11.66, 32.16], [-5.41, 10.96, 31.58], [-3.23, 9.3, 31.59], [-6.04, 11.4, 42.97], [-8.71, 12.16, 42.66], [5.61, 7.88, 42.08], [-6.42, 13.56, 42.06], [-7.98, 13.14, 40.25], [-5.91, 11.39, 40.13], [-12.68, 7.08, 39.52], [5.86, 7.84, 39.35], [-5.15, 12.36, 37.66], [-7.74, 13.12, 37.52], [-0.44, 1.32, 36.91], [-12.43, 7.07, 36.76], [-7.01, 14.11, 35.06], [-4.91, 12.38, 34.89], [-8.17, 11.79, 34.35], [-0.23, 1.29, 34.11], [-4.18, 13.34, 32.36], [-6.76, 14.05, 32.35], [3.99, 5.93, 31.52], [-7.99, 11.79, 31.72], [3.36, 6.4, 42.97], [0.69, 7.16, 42.66], [0.91, 10.38, 42.08], [2.97, 8.56, 42.06], [1.42, 8.14, 40.25], [3.49, 6.39, 40.13], [-3.28, 2.08, 39.52], [1.16, 10.34, 39.35], [4.25, 7.36, 37.66], [1.66, 8.12, 37.52], [-5.14, 3.82, 36.91], [-3.03, 2.07, 36.76], [2.4, 9.09, 35.01], [4.47, 7.35, 34.89], [1.22, 6.78, 34.24], [-4.88, 3.82, 34.16], [5.23, 8.25, 32.34], [2.57, 9.05, 32.22], [-0.6, 8.59, 31.6], [1.33, 6.66, 31.37]], "largest_force_eV_per_A": 0.014}, "notes_on_the_results": {"warnings": ["The Fermi level has reached r²SCAN's own conduction band, whose carriers hold it back, so the barriers are less sure. The edges are read just behind the relaxed atoms.", "A negative barrier's size isn't reliable, since the edges were corrected after the charge had settled, and the k-mesh misses the band's extremum. It means that there is little or no barrier, and that the other is about the gap."]}, "run_times": ["structure search with the learned potential PET-MAD and D3 (252 atoms): 453 s on 16 vCPUs (AMD EPYC).", "r²SCAN+rVV10 potentials and edges of a bulk crystal in our DFT code (4 atoms): 6 s on 16 vCPUs (AMD EPYC).", "HSE06 band edges of a bulk crystal in our DFT code (4 atoms): 26 s on 16 vCPUs (Intel Xeon).", "r²SCAN+rVV10 relaxation of a slab in our DFT code, 3 runs (120 to 252 atoms): 97 to 2,626 s each on 16 vCPUs (AMD EPYC, Intel Xeon).", "r²SCAN+rVV10 single point of a slab in our DFT code (252 atoms): 706 s on 60 vCPUs (AMD EPYC).", "r²SCAN+rVV10 single point of a slab in our DFT code, 2 runs (120 to 132 atoms): 76 to 490 s each on 16 vCPUs (AMD EPYC, Intel Xeon)."]}